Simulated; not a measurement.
{"formula": "ThHBr2", "space_group": "R3m", "property": "magnetic ground state among collinear orders", "method": {"name": "r²SCAN+rVV10", "program": "dft", "known_error": "On insulators without a U in our tests, it told rightly whether a magnet has a net moment or is an antiferromagnet in 124 of 135, missed measured ordered moments by 0.4 μB on average, and gave an order to 9 of 22 that really have none. Its competing phases and elements may have used any of our builds. Put on one zero, their energies agreed within 0.13 meV per atom in nine of ten, but about one magnetic run in fifty ended in another state."}, "notes": ["The moments are spins alone, and a site's is that within a sphere whose radius is about 0.4 of its atom's shortest bond.", "A label such as Br1 counts that element's sites, in the structure's order.", "The values with spin–orbit coupling rest on a further run, with no atom moved and the spins started along c. All the others leave it out."], "caution": "Some of these results are doubtful; see the notes after them.", "values": {"magnetic_order": "antiferromagnetic", "kind_of_order_is_decided_in_this_method": true, "net_moment_μB_per_formula_unit": 0.0, "site_moments_μB": {"Th": [0.28, -0.28], "Br1": [0.04, -0.04], "Br2": [0.04, -0.04]}, "with_spin_orbit": {"sizes_of_spin_moments_μB": {"Th": 0.25}}, "without_it_on_the_same_k_points": {"sizes_of_spin_moments_μB": {"Th": 0.28}}, "list_of_orders": [{"order": "the ground state's order (spins opposed in none of the Th–Th pairs at 6.74 Å and all at 7.74 Å)", "energy_meV_per_magnetic_atom": -3.0}, {"order": "parallel spins", "energy_meV_per_magnetic_atom": 0}, {"order": "spins opposed in all of the Th–Th pairs at 6.74 Å and all at 7.74 Å (0.3 μB on only half of the Th)", "energy_meV_per_magnetic_atom": 11.9}, {"order": "no moments", "energy_meV_per_magnetic_atom": 109}]}, "structure": {"cell": {"a": 3.89, "c": 22.243}, "sites": [["Th", "3a", 0, 0, 0], ["H", "3a", 0, 0, 0.3334], ["Br", "3a", 0, 0, 0.5705], ["Br", "3a", 0, 0, 0.7628]], "relaxed_in": "r²SCAN+rVV10", "starting_structure": "a guess, made by putting other elements into a known structure and scaling its cell"}, "ground_state": {"method": "r²SCAN+rVV10", "program": "dft", "energy_above_hull_meV_per_atom": 67}, "notes_on_the_results": {"notes": ["By their coarse meshes of k-points, the list's energies can be several meV off.", "The crystal's relaxation began in space group Cm with 4 atoms in the primitive cell, and ended within 0.03 Å of the higher symmetry of space group R3m.", "Spins are parallel out to 6.74 Å, and opposed in all of the Th–Th pairs at 7.75 Å and in none at 7.78 Å. The spins form alternating (001) layers, 7.4 Å apart.", "This is the lowest state found from ten collinear starts. The list's distances and energies, per Th, are from rougher runs with fewer k-points, on the structure relaxed from parallel spins. With the two compared states relaxed and with the full k-points, this state lies 3.0 meV per Th below parallel spins.", "In r²SCAN+rVV10, a gap as narrow as this crystal's is often half the real one, or less."]}}